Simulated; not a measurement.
{"material": "amorphous Si₅₆La₂₉Mg₁₅ oxynitride with 34% N", "family": "silicate, aluminate and oxynitride glasses", "design": {"Al": 0, "Mg": 15, "Sr": 0, "La": 29, "Y": 0, "Sc": 0, "Ta": 0, "Ti": 0, "nitrogen": 34}, "nominal_atomic_percent": {"Si": 22.79, "La": 11.8, "Mg": 6.1, "O": 39.14, "N": 20.16}, "method": "One small cell of this glass, which a learned potential quenched from the melt. r²SCAN in the DFT code relaxed the atoms without spin, in a cell whose volume the potential had set, and HSE06 was run on the result. A gap lies between a cell's highest filled and lowest empty levels at Γ, so tail and defect states count. The formation energy is from the elements' crystals and O₂ and N₂ molecules, with no correction. The quench is many orders of magnitude faster than any real melt's, and the glass has no hydrogen or pores, so a deposited film may be denser or lighter. This composition may crystallise, unmix or lose nitrogen when it is really melted.", "check_against_measurements": "None of these values has been checked against measurements.", "atoms_in_the_cell": {"La": 9, "Mg": 5, "N": 17, "O": 31, "Si": 19}, "shows_crystalline_order": false, "formation_energy_ev_per_atom": -2.47, "r2scan_gap_ev": 2.753, "hse06_gap_ev": 3.765, "relaxation": {"converged": true, "steps": 7, "energy_change_ev": -0.174, "largest_force_left_ev_per_angstrom": 0.041}, "structure_from_the_learned_potential": {"cubic_cell_side_angstrom": 10.287, "positions_angstrom": {"La": [[5.466, 7.81, 6.426], [2.822, 8.024, 2.331], [7.571, 7.592, 2.896], [5.833, 1.299, 8.338], [0.494, 0.553, 2.841], [1.661, 10.279, 9.32], [1.971, 6.004, 8.681], [9.704, 7.775, 6.668], [8.091, 4.759, 8.315]], "Mg": [[2.746, 5.779, 5.31], [5.327, 5.633, 0.039], [10.128, 4.037, 5.876], [2.062, 1.747, 6.348], [5.211, 0.39, 4.439]], "N": [[2.064, 3.879, 9.799], [7.577, 2.375, 9.748], [5.773, 0.901, 2.525], [7.97, 3.924, 5.013], [9.64, 4.051, 0.417], [8.582, 0.669, 1.468], [3.558, 4.321, 3.701], [1.056, 3.963, 2.226], [8.963, 10.053, 6.379], [8.866, 5.579, 2.765], [4.832, 3.701, 8.913], [7.552, 3.138, 2.229], [6.308, 5.337, 3.721], [6.005, 5.117, 6.72], [8.04, 1.271, 4.188], [7.383, 9.968, 9.312], [9.791, 0.827, 8.903]], "O": [[4.569, 6.16, 1.788], [0.195, 2.247, 6.661], [6.687, 9.278, 4.857], [10.048, 5.422, 7.338], [3.195, 4.763, 6.918], [4.827, 9.134, 8.162], [3.967, 9.434, 5.379], [4.759, 10.216, 0.117], [1.09, 1.624, 0.776], [4.452, 6.262, 8.563], [3.237, 0.02, 2.204], [5.85, 1.842, 5.711], [0.743, 9.009, 1.202], [0.421, 7.901, 9.098], [7.18, 4.96, 0.181], [6.01, 7.831, 10.245], [3.111, 1.71, 8.407], [3.971, 2.205, 0.668], [1.843, 2.215, 4.301], [7.785, 7.366, 8.273], [1.161, 4.767, 4.73], [9.075, 9.021, 3.863], [8.604, 7.88, 0.488], [2.174, 7.502, 6.326], [1.776, 10.087, 6.718], [4.173, 6.835, 4.269], [3.231, 8.143, 10.162], [7.752, 6.713, 5.465], [8.006, 2.164, 6.995], [0.56, 6.457, 1.065], [1.638, 8.991, 4.192]], "Si": [[8.426, 0.86, 10.019], [2.402, 9.02, 5.645], [4.452, 0.847, 1.48], [1.989, 3.751, 3.685], [8.205, 9.969, 4.884], [4.684, 8.725, 9.719], [7.415, 1.407, 2.473], [9.402, 1.151, 7.282], [4.618, 5.512, 3.305], [0.955, 3.236, 0.628], [10.118, 5.089, 1.764], [7.382, 2.311, 5.435], [6.915, 5.309, 5.359], [10.257, 7.852, 0.379], [7.748, 4.417, 3.283], [3.438, 2.919, 9.528], [7.497, 8.342, 9.551], [7.95, 3.537, 0.612], [4.64, 4.842, 7.68]]}}, "structure_relaxed_by_dft": {"cubic_cell_side_angstrom": 10.287, "positions_angstrom": {"La": [[5.437, 7.81, 6.414], [2.823, 8.038, 2.335], [7.505, 7.576, 2.894], [5.845, 1.28, 8.328], [0.465, 0.59, 2.845], [1.664, 0.032, 9.334], [1.946, 5.974, 8.686], [9.675, 7.763, 6.693], [8.026, 4.703, 8.292]], "Mg": [[2.759, 5.768, 5.313], [5.319, 5.631, 0.045], [10.098, 4.025, 5.874], [2.046, 1.75, 6.302], [5.218, 0.4, 4.427]], "N": [[2.132, 3.895, 9.857], [7.579, 2.368, 9.75], [5.818, 0.845, 2.504], [7.969, 3.916, 4.998], [9.652, 4.053, 0.393], [8.636, 0.69, 1.453], [3.502, 4.435, 3.713], [1.025, 3.967, 2.246], [8.942, 10.045, 6.372], [8.845, 5.574, 2.754], [4.886, 3.699, 8.916], [7.554, 3.116, 2.218], [6.304, 5.325, 3.709], [5.967, 5.142, 6.702], [8.065, 1.252, 4.176], [7.42, 9.951, 9.319], [9.801, 0.874, 8.886]], "O": [[4.599, 6.218, 1.802], [0.188, 2.22, 6.597], [6.666, 9.267, 4.858], [10.006, 5.408, 7.344], [3.175, 4.743, 6.937], [4.813, 9.124, 8.163], [3.951, 9.496, 5.404], [4.791, 10.197, 0.1], [1.129, 1.64, 0.805], [4.438, 6.25, 8.559], [3.268, 0.01, 2.189], [5.864, 1.844, 5.682], [0.738, 9.028, 1.173], [0.384, 7.896, 9.099], [7.173, 4.953, 0.186], [6.012, 7.812, 10.235], [3.147, 1.726, 8.424], [4.026, 2.186, 0.673], [1.844, 2.244, 4.288], [7.773, 7.342, 8.288], [1.14, 4.784, 4.762], [9.03, 8.967, 3.876], [8.595, 7.868, 0.508], [2.233, 7.515, 6.345], [1.745, 10.094, 6.729], [4.232, 6.888, 4.29], [3.256, 8.111, 10.181], [7.734, 6.696, 5.471], [8.008, 2.178, 6.98], [0.546, 6.478, 1.087], [1.638, 8.982, 4.216]], "Si": [[8.449, 0.861, 10.01], [2.399, 9.036, 5.67], [4.498, 0.817, 1.462], [1.964, 3.794, 3.702], [8.184, 9.953, 4.878], [4.686, 8.711, 9.718], [7.446, 1.382, 2.467], [9.401, 1.154, 7.263], [4.619, 5.56, 3.309], [0.976, 3.244, 0.641], [10.102, 5.092, 1.755], [7.398, 2.296, 5.413], [6.893, 5.29, 5.351], [10.24, 7.861, 0.382], [7.737, 4.398, 3.265], [3.497, 2.926, 9.551], [7.494, 8.326, 9.56], [7.953, 3.54, 0.605], [4.625, 4.832, 7.69]]}}, "run_times": ["a learned potential's quench at 7 K/ps in LAMMPS, 4 melts to a run, 4 runs (398 to 403 atoms): 4,388 to 4,665 s each on 4 vCPUs (AMD EPYC).", "a learned potential's quench of 6 small cells in LAMMPS (81 atoms): 245 s on 4 vCPUs (AMD EPYC).", "r²SCAN relaxation, 6 runs (81 atoms): 33 to 94 s each on 16 vCPUs (AMD EPYC, Intel Xeon).", "r²SCAN single point, 6 runs (81 atoms): 5 to 16 s each on 16 vCPUs (AMD EPYC, Intel Xeon).", "HSE06 single point, 6 runs (81 atoms): 12 to 20 s each on 16 vCPUs (AMD EPYC, Intel Xeon)."]}